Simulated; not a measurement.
{"property": "nucleation of a metal on a surface: a small cluster", "metal": "W", "atoms": 3, "substrate": "bare Ge(100), with buckled dimers (p(2×2))", "series": ["W clusters on bare Ge(100), with buckled dimers (p(2×2)), by the number of atoms", "Clusters of 3 atoms on bare Ge(100), with buckled dimers (p(2×2)), by the metal", "Clusters of 3 W atoms, by the substrate"], "slab": "The slab was cut from the bulk crystal, with 7 atomic layers and an H-capped back. The lowest 2 layers and their H are held. Its cell has 72 atoms. The p(2×2) buckling stands in for the real face's closely related c(4×2).", "method": "Plane-wave PAW DFT, with a dipole correction, a 2×2 k-mesh shifted off Γ and 0.03 eV of Gaussian smearing, from which the energies are extrapolated to none. r²SCAN+rVV10 (cutoff 510 eV) chose the structures. PBEsol (510 eV) and rev-vdW-DF2 (510 eV) relaxed those again wherever they give a value, with no wider search. All are on r²SCAN+rVV10's lattice. In the DFT code each final energy had a search for lower electronic states with collinear spins, which doesn't try every magnetic order. There is no spin–orbit, zero-point or thermal term, and no vibrations were calculated. The free atom is in each method's lowest state, which needn't be the real atom's.", "search": "The learned potentials PET-MAD-S v1.6.0 and PET-OMat-S v1.0.0 (with D3) and a third one relaxed 594 random, grown and altered starts, some of them as deep as the lone adatom, and any that split or came within 4.3 Å of its periodic image was dropped. r²SCAN+rVV10 at 450 eV on a 1×1 k-mesh shifted off Γ began to relax 16 of their low structures, and went on with 4, of which 2 had the full settings. A potential also chose some of the relaxations' steps, but every structure here ends on DFT's own forces (at most 0.06 eV/Å, or 0.08 in the other relaxed methods). PBEsol's values for the lone adatom are from another structure, which another search had chosen, and which is 0.09 eV lower in that method. The lone adatom was relaxed from a structure that another search had found.", "definitions": "On the learned potentials most of this metal's clusters break bonds of this surface, so flat and heaped ones aren't compared. The energies are of the lowest structure that was met by relaxing clusters onto the surface, and include any reaction, so the binding against free atoms is only a lower bound. A positive binding is a gain.", "known_errors": "This method missed our own marks against measurements. In r²SCAN+rVV10, dimers' binding on metals had a median error of 47% (0.09 eV; always guessing the measured median gives 34%), too strong in 6 of 14, with the right sign in 10 of 11 changes over 0.1 eV. Lone atoms' binding, nearly all on metals, had a median error of 26% (0.53 eV; always guessing the measured median gives 15%), too strong in 21 of 26, with the right sign in 48 of 62 changes over 0.1 eV. Whether the flat cluster of six is the lower gave the observed wetting in 50 of 59 pairs, and wrongly said 'wets' in 9 and 'does not wet' in 0, while guessing that metals alone are wetted gets 50. No nitride, silica or passivated face was among these. A search of twice the effort from another seed, on 5 random pairs of this sort, ended over 0.1 eV lower for 3 of 10 structures and as much higher for 1 (by at most 0.6 eV, or 4% of that one's binding against free atoms).", "doubts": ["Some of these results are doubtful; see the notes after them."], "energies_eV": {"binding per atom, against lone adatoms": {"r²SCAN+rVV10": 0.29, "PBEsol": 0.04, "rev-vdW-DF2": 0.21}, "energy per atom over the bulk metal": {"r²SCAN+rVV10": 1.62, "PBEsol": 1.46, "rev-vdW-DF2": 1.46}, "binding per atom, against free atoms": {"r²SCAN+rVV10": 6.73, "PBEsol": 7.68, "rev-vdW-DF2": 7.27}}, "agreement_on_the_sign": {"binding per atom, against lone adatoms": "too close to tell, as a value is within 0.04 eV of zero"}, "structures_in_r²SCAN+rVV10": {"surface_cell_ang": [[11.31, 0.0], [0.0, 11.31]], "lowest": {"shape": "planar", "distances_between_neighbours_ang": [2.47, 2.47, 2.49], "each_atom's_nearest_in_the_slab_ang": ["Ge 2.56, Ge 2.63, Ge 2.69, Ge 2.70, Ge 2.77, Ge 2.77", "Ge 2.58, Ge 2.67, Ge 2.69, Ge 2.70, Ge 2.75", "Ge 2.55, Ge 2.56, Ge 2.60, Ge 2.63, Ge 2.93"], "heights_over_the_clean_slab's_highest_atom_but_H_ang": [-1.85, -1.22, -2.66], "slab_bonds_parted": {"Ge–Ge": 7}, "largest_move_of_a_slab_atom_but_H_ang": 3.19, "bader_charge_e": 1.25, "atoms'_Hirshfeld_moments_muB": [0.0, 0.0, 0.0], "moment_of_the_cell_muB": 0.0, "highest_filled_and_lowest_empty_level_on_the_mesh_from_the_vacuum_eV": [-4.93, -4.37], "binding_within_the_cluster_lifted_off_and_frozen_eV": 7.07, "binding_of_that_frozen_cluster_to_the_slab_eV": 13.12, "distance_to_its_periodic_image_ang": 9.0, "atoms_from_its_middle_ang": ["W 1.39 0.30 0.06", "W -0.93 0.83 0.69", "W -0.45 -1.13 -0.75"], "nearest_slab_atoms_ang": ["Ge -1.65 -2.34 -2.65", "Ge 1.51 -2.37 0.32", "Ge 2.96 2.08 -0.87", "Ge -1.71 0.16 3.06", "Ge 0.94 0.14 -2.53", "Ge -2.32 -1.44 1.09", "Ge -2.84 1.76 -0.93", "Ge 0.75 2.92 0.32", "Ge 0.82 0.63 2.80", "Ge 2.64 -1.04 2.13", "Ge 4.12 0.22 0.55", "Ge -0.60 -3.27 1.25"]}}, "lone_adatom": {"binding_against_the_free_atom_eV": {"r²SCAN+rVV10": 6.44, "PBEsol": 7.65, "rev-vdW-DF2": 7.06}, "in_r²SCAN+rVV10": {"each_atom's_nearest_in_the_slab_ang": ["Ge 2.42, Ge 2.51, Ge 2.51, Ge 2.58, Ge 2.58"], "heights_over_the_clean_slab's_highest_atom_but_H_ang": [-2.53], "slab_bonds_parted": {"Ge–Ge": 4}, "largest_move_of_a_slab_atom_but_H_ang": 2.4, "bader_charge_e": 0.53, "atoms'_Hirshfeld_moments_muB": [0.0], "moment_of_the_cell_muB": 0.0, "highest_filled_and_lowest_empty_level_on_the_mesh_from_the_vacuum_eV": [-4.98, -4.41]}}, "free_atom's_unpaired_electrons": {"r²SCAN+rVV10": 6.0, "PBEsol": 6.0, "rev-vdW-DF2": 6.0, "HSE06+D3(BJ)": 6.0}, "bulk_metal_cohesive_energy_eV": {"r²SCAN+rVV10": 8.35, "PBEsol": 9.14, "rev-vdW-DF2": 8.73}, "clean_slab_in_r²SCAN+rVV10": {"band_edges_from_the_vacuum_on_a_2x2_mesh_through_Gamma_eV": [-4.95, -4.65]}, "other_runs": "Those of the lone adatom, the clean slab and the other references are in this pair's record of two atoms, and each smaller cluster's in its own.", "notes_on_the_results": {"doubts": ["Under the lone adatom, a slab atom over 4.5 Å away moved by 1.0 Å, so its energy may include a change of the surface itself.", "The lone adatom lies 2.5 Å below the slab's highest atom but H, and so in the surface or a hollow of it.", "An atom of the lowest cluster of 2 lies 2.1 Å below the slab's highest atom but H, and so in the surface or a hollow of it.", "An atom of the lowest cluster lies 2.7 Å below the slab's highest atom but H, and so in the surface or a hollow of it.", "The cluster that the energies use lies wholly beneath the slab's top layer, so they say nothing of how the metal binds to this surface or wets it.", "On the learned potentials, bonds of the slab parted under 66% of the clusters of four that were let down on it. Such structures are many, so a lower one may well have been missed, for the lone adatom too.", "The program questioned the state or energy of the lowest cluster of 2 in HSE06+D3(BJ) (dispersion_reference_change)."]}, "run_times": ["relaxations with a learned potential, and not DFT, 2 runs (75 atoms): 7 to 23 s each on one shared H100.", "search for a cluster's structures on the learned potential PET-MAD-S v1.6.0 (75 atoms): 684 s on 8 vCPUs (Intel Xeon).", "search for a cluster's structures on the learned potential PET-OMat-S v1.0.0 (75 atoms): 563 s on 8 vCPUs (AMD EPYC).", "r²SCAN+rVV10 points of a first look at a cluster, in the DFT code, 6 runs (75 atoms): 195 to 993 s each on 8 vCPUs (AMD EPYC, Intel Xeon).", "r²SCAN+rVV10 points of a first look at a cluster (first steps chosen on PET-MAD-S v1.6.0, corrected to them), in the DFT code, 2 runs (75 atoms): 341 to 509 s each on 8 vCPUs (AMD EPYC).", "r²SCAN+rVV10 points of a first look at a cluster (first steps chosen on PET-OMat-S v1.0.0, corrected to them), in the DFT code (75 atoms): 214 s on 8 vCPUs (AMD EPYC).", "r²SCAN+rVV10 points that relax a cluster (first steps chosen on PET-OMat-S v1.0.0, corrected to them), in the DFT code (75 atoms): 190 s on 8 vCPUs (AMD EPYC).", "r²SCAN+rVV10 points that relax a cluster (first steps chosen on PET-MAD-S v1.6.0, corrected to them), in the DFT code (75 atoms): 153 s on 8 vCPUs (AMD EPYC).", "r²SCAN+rVV10 points that relax a cluster, with the search for lower states (first steps chosen on PET-OMat-S v1.0.0, corrected to them), in the DFT code (75 atoms): 1,388 s on 16 vCPUs (Intel Xeon).", "search for a cluster's structures at the lone adatom's depth, on the learned potential PET-MAD-S v1.6.0, 2 runs (75 atoms): 129 to 155 s each on 16 vCPUs (AMD EPYC).", "search for a cluster's structures at the lone adatom's depth, on the learned potential PET-OMat-S v1.0.0, 2 runs (75 atoms): 78 to 134 s each on 16 vCPUs (AMD EPYC, Intel Xeon).", "r²SCAN+rVV10 points of a first look at a cluster (first steps chosen on PET-MAD-S v1.6.0, corrected to them), in the DFT code, 4 runs (75 atoms): 27 to 39 s each on one H100.", "r²SCAN+rVV10 points of a first look at a cluster (first steps chosen on PET-OMat-S v1.0.0, corrected to them), in the DFT code, 3 runs (75 atoms): 22 to 28 s each on one H100.", "r²SCAN+rVV10 points that relax a cluster (first steps chosen on PET-OMat-S v1.0.0, corrected to them), in the DFT code, 2 runs (75 atoms): 22 to 25 s each on one H100.", "r²SCAN+rVV10 points that relax a cluster, with the search for lower states (first steps chosen on PET-OMat-S v1.0.0, corrected to them), in the DFT code (75 atoms): 43 s on one H100.", "PBEsol points that relax a cluster, with the search for lower states (first steps chosen on PET-OMat-S v1.0.0, corrected to them), in the DFT code (75 atoms): 30 s on one H100.", "rev-vdW-DF2 points that relax a cluster, with the search for lower states (first steps chosen on PET-OMat-S v1.0.0, corrected to them), in the DFT code (75 atoms): 30 s on one H100.", "r²SCAN+rVV10 single points of a cluster lifted off its slab, with the search for lower states, in the DFT code (3 atoms): 18 s on one H100."]}